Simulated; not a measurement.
{"series": "Pairs of Al on a site of Hf with a defect on a site of O in polar Hf0.5Zr0.5O2 with its cations ordered, at the charge +1", "what_changes": "the partner", "about": "These values are gathered from the members' own records, and the series may have further members that aren't given here. A pair of members is compared in the methods that have both. The methods disagree on it if two put it in opposite orders, each by more than any stated margin, and it's otherwise too close to tell if one is within that margin. Signs are counted likewise. A percentage is null where the mean size is within the margin. Agreement between methods doesn't show that they're right.", "quantities": [{"quantity": "the relaxation volume with the Fermi level tied to the conduction band's edge, in Å³", "methods_and_checks": ["Plane-wave PAW DFT, from supercells' stresses, with each method on its own lattice. Against measurements, and as a share of their mean size, HSE06 missed the volumes of 12 dopants in Si, Ge, GaAs and diamond by 20% on average, the pressure shifts of 16 levels in Si, Ge, GaAs and InP by 19%, and the traceless dipoles of 6 defects in Si and diamond by 26%, with every clear sign right. Most of those levels' shifts are largely the band's own. No other host was checked, and so no oxide or nitride."], "members": [{"member": "N on a site of O", "HSE06": 3.5, "DD-r²SCAN": 3.8, "r²SCAN": 4.0}, {"member": "a vacancy of O", "HSE06": 1.7, "DD-r²SCAN": 1.7, "r²SCAN": 1.9}], "agreement": {"margin": 0.7, "all methods": {"on_each_member's_sign": {"agree": 2, "disagree": 0}, "on_each_pair's_order": {"agree": 1, "disagree": 0}}, "DD-r²SCAN against HSE06": {"on_each_member's_sign": {"agree": 2, "disagree": 0}, "on_each_pair's_order": {"agree": 1, "disagree": 0}, "mean_difference": 0.15, "mean_absolute_difference_as_percent_of_the_mean_size": 5.8, "mean_absolute_difference_in_changes_between_members_as_percent_of_their_mean_size": 16.7}, "r²SCAN against HSE06": {"on_each_member's_sign": {"agree": 2, "disagree": 0}, "on_each_pair's_order": {"agree": 1, "disagree": 0}, "mean_difference": 0.35, "mean_absolute_difference_as_percent_of_the_mean_size": 13.5, "mean_absolute_difference_in_changes_between_members_as_percent_of_their_mean_size": 16.7}}}]}